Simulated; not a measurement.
{"formula": "Ba2SiP2", "space_group": "P2_1/c", "property": "Seebeck coefficient against doping and temperature", "of": {"carriers": "electrons"}, "method": {"name": "Boltzmann equation at a constant relaxation time, on r²SCAN's bands with spin–orbit coupling and without rVV10", "program": "The DFT code and BoltzTraP2 26.3.1", "known_error": "In our tests on 18 doped crystals with gaps under 1 eV in r²SCAN, it missed 76 measured coefficients by 24 μV/K in the median, and nine in ten by under 100. Our checks add no k-points between the lines that a note describes, so a value can occasionally be off by several times what they show, above all where many bands cross near an edge, as in a supercell."}, "notes": ["The undoped values hang on the gap, and the coefficient above all on the assumption that electrons and holes have the same relaxation time. At 300 K they hold only for a perfect crystal, since a real one's defects can outnumber so few carriers.", "Each mass is that of one parabolic band with as many electrons and the same conductivity or Seebeck coefficient. Those are of the electrons alone, and count the undoped crystal's own among them.", "The values without an axis are for grains of all orientations side by side. In so low a symmetry the axes are the conductivity's principal ones, which are found anew at each doping and temperature.", "While one sign of carrier conducts, the coefficient depends on how the relaxation time changes with energy, and not on its length. The second set of values has scattering in proportion to the density of states, which in doped crystals missed measurements by more, nearly always falling short, and sometimes had the wrong sign.", "The highest power factor is sought among the dopings of 10¹⁷ to 10²¹ per cm³ that give the coefficient the carriers' own sign, and leave the Fermi level within 0.5 eV of the gap.", "Doping only moves the Fermi level in the static crystal's bands, which is crude at 10²¹ per cm³. Phonon drag and polarons are left out, and whether the crystal can be so doped or so heated isn't calculated."], "caution": "Some of these results are doubtful; see the notes after them.", "structure": {"cell": {"a": 8.529, "b": 9.501, "c": 7.42, "beta": 106.34}, "sites": [["Ba", "4e", 0.0087, 0.1464, 0.265], ["Ba", "4e", 0.4846, 0.6637, 0.1008], ["Si", "4e", 0.3619, 0.0127, 0.9641], ["P", "4e", 0.2418, 0.5917, 0.6557], ["P", "4e", 0.2467, 0.0941, 0.6794]], "relaxed_in": "r²SCAN+rVV10", "starting_structure": "a guess, made by putting other elements into another crystal's structure, and relaxing or resizing it with learned potentials"}, "values": {"net_doping_per_cm3": [1e+18, 1e+19, 1e+20, 1e+21], "seebeck_coefficient_microvolt_per_K": {"300 K": [-462, -268, -107, -32], "600 K": [-507, -364, -181, -58], "900 K": [-232, -364, -231, -82]}, "seebeck_coefficient_with_scattering_by_density_of_states_microvolt_per_K": {"300 K": [-407, -215, -63, -16], "600 K": [-448, -300, -120, -20], "900 K": [-219, -306, -165, -31]}, "seebeck_coefficient_by_axis_microvolt_per_K": {"best conducting": {"300 K": [-464, -270, -111, -36], "600 K": [-522, -367, -184, -61], "900 K": [-267, -375, -234, -84]}, "second": {"300 K": [-461, -268, -107, -32], "600 K": [-528, -367, -186, -60], "900 K": [-343, -392, -238, -82]}, "third": {"300 K": [-457, -263, -98, -16], "600 K": [-439, -350, -166, -43], "900 K": [-39, -294, -213, -75]}}, "conductivity_over_relaxation_time_1e18_per_ohm_m_s": {"300 K": [0.058, 0.58, 5.4, 35], "600 K": [0.059, 0.52, 5.0, 34], "900 K": [0.27, 0.55, 4.5, 33]}, "conductivity_over_relaxation_time_by_axis_1e18_per_ohm_m_s": {"best conducting": {"300 K": [0.087, 0.86, 8.2, 55], "600 K": [0.088, 0.8, 7.7, 55], "900 K": [0.39, 0.84, 6.9, 52]}, "second": {"300 K": [0.052, 0.51, 4.8, 36], "600 K": [0.052, 0.47, 4.4, 35], "900 K": [0.21, 0.49, 4.1, 32]}, "third": {"300 K": [0.037, 0.36, 3.2, 14], "600 K": [0.036, 0.31, 2.8, 14], "900 K": [0.19, 0.31, 2.3, 14]}}, "undoped_seebeck_coefficient_microvolt_per_K": {"300 K": -269, "600 K": -200, "900 K": -188}, "undoped_seebeck_coefficient_with_scattering_by_density_of_states_microvolt_per_K": {"300 K": -215, "600 K": -186, "900 K": -186}, "undoped_seebeck_coefficient_by_axis_microvolt_per_K": {"best conducting": {"300 K": -464, "600 K": -290, "900 K": -226}, "second": {"300 K": 143, "600 K": 73, "900 K": -315}, "third": {"300 K": -412, "600 K": -337, "900 K": 16}}, "undoped_conductivity_over_relaxation_time_1e18_per_ohm_m_s": {"300 K": 4e-05, "600 K": 0.023, "900 K": 0.25}, "undoped_conductivity_over_relaxation_time_by_axis_1e18_per_ohm_m_s": {"best conducting": {"300 K": 5.2e-05, "600 K": 0.031, "900 K": 0.36}, "second": {"300 K": 3.6e-05, "600 K": 0.019, "900 K": 0.2}, "third": {"300 K": 3.2e-05, "600 K": 0.018, "900 K": 0.19}}, "undoped_carriers_of_each_sign_per_cm3": {"300 K": 420000000000000.0, "600 K": 2.8e+17, "900 K": 3.7e+18}, "fermi_level_above_the_conduction_band_bottom_eV": {"300 K": [-0.07, -0.01, 0.09, 0.34], "600 K": [-0.2, -0.08, 0.06, 0.33], "900 K": [-0.25, -0.18, 0.01, 0.31]}, "conductivity_mass_in_electron_masses": {"300 K": [0.48, 0.49, 0.52, 0.8], "600 K": [0.54, 0.54, 0.57, 0.82], "900 K": [0.6, 0.61, 0.63, 0.87]}, "seebeck_mass_in_electron_masses": {"300 K": [0.78, 0.79, 0.84, 1.1], "600 K": [0.84, 0.85, 0.88, 0.99], "900 K": [0.89, 0.89, 0.91, 0.95]}, "highest_power_factor_over_relaxation_time_1e10_W_per_m_K2_s": {"300 K": 6.2, "600 K": 17, "900 K": 28}, "doping_at_that_power_factor_per_cm3": {"300 K": 8e+19, "600 K": 2e+20, "900 K": 3e+20}, "seebeck_coefficient_at_that_power_factor_microvolt_per_K": {"300 K": -118, "600 K": -140, "900 K": -151}, "gap_of_these_bands_eV": 0.55}, "ground_state": {"method": "r²SCAN+rVV10", "program": "dft", "energy_above_hull_meV_per_atom": 0, "magnetic_order": "none"}, "notes_on_the_results": {"notes": ["The undoped crystal's own electrons and holes change the coefficient by 10 μV/K or more up to 10¹⁸ per cm³ at 600 K and up to 10¹⁹ at 900 K, and the second set's often at heavier doping and lower temperature too. Those values hang on the gap, and on giving electrons and holes the same relaxation time. r²SCAN usually makes a gap too narrow. HSE06 gives these bands a gap of 0.80 eV.", "The bands have a gap of 0.55 eV, against a gap of 0.55 eV without spin–orbit coupling.", "Within 0.3 eV of their bottom, the conduction bands have minima at a point near k = (0.19, 0, −0.37) (2 valleys). Here k is in the reciprocal axes of the conventional cell. Valleys with a barrier of under 15 meV between them count as one. Where two bands cross, the interpolation can make the crossing look like a valley.", "The sums count the calculated bands' states within 1.2 eV of the band edges, with BoltzTraP2's limit on the Fermi function's argument (fd._FD_XMAX) set to 60. For the second set, our script finds the mean squared velocity at each energy in bins of 0.005 meV, on up to eight randomly shifted k-meshes.", "BoltzTraP2 interpolated the bands from 826 k-points that symmetry leaves distinct, and misses further points near the edges by about 3 meV. The crystal's lattice planes lie up to 9.5 Å apart, so each k-point near a band edge was put on a line of 12 across the zone, at right angles to those planes. As a check, the sums were repeated with lines of half as many, and with a Fourier series that is smoother from one line to the next, each time with other random shifts. That changes the given tables of Seebeck coefficients and conductivities by 5% or less, with a coefficient's size taken as at least 86 μV/K and at most 500.", "The remaining notes are on the crystal's structure and ground state.", "At its size, the gap in r²SCAN+rVV10 is typically 20 to 40% too narrow, by our tests, and can be under half the real one."]}, "run_times": {"this_property": ["r²SCAN single point (20 atoms, 20 k-points): 15 s on 4 vCPUs (AMD EPYC).", "r²SCAN single point (20 atoms, 72 k-points): 8 s on 16 vCPUs (AMD EPYC).", "r²SCAN single point with band energies, 3 runs (20 atoms, 40 k-points): from 8 s (bands at 11 k-points) to 27 s (bands at 109 k-points) on 16 vCPUs (AMD EPYC), summing to 47 s.", "r²SCAN+SOC single point with band energies, 4 runs (20 atoms, 36 k-points): from 24 s (bands at 26 k-points) to 2.3 min (bands at 192 k-points) on 16 vCPUs, summing to 5.1 min.", "r²SCAN+SOC single point with band energies, 3 runs (20 atoms, 36 k-points, bands at 167 k-points): 2.3 to 6.7 min each on 16 vCPUs (Intel Xeon), summing to 15 min.", "BoltzTraP2, band interpolation and Boltzmann transport, 3 runs (20 atoms, 11 bands): from 11 s to 24 s (both of those: 826 irreducible k-points) on 4 vCPUs (AMD EPYC), summing to 52 s.", "BoltzTraP2, band interpolation and search for valleys (20 atoms, 11 bands, 331 irreducible k-points): 5 s on 4 vCPUs (AMD EPYC).", "Together these used 5.6 vCPU-hours."]}}